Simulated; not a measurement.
{"formula": "Ta3PdAu", "space_group": "I4mm", "property": "orbital make-up of the electronic states", "method": {"name": "r²SCAN, with Löwdin's projections of the states", "program": "our DFT code", "known_error": "In our tests on 61 crystals, our DFT code and VASP agreed within 0.05 eV on a centre and 1 point on a share nine times in ten, but another choice of orbitals often changes a share by 10 to 60% of itself, and typically moves a centre by 0.1 eV, or by 0.3 for an early metal's d and 0.7 for a metal's p."}, "notes": ["Our DFT code projects the states on free atoms' orbitals, made orthogonal by Löwdin's method, and our own script averages over energy, so counts and shares are approximate.", "A shell's centre is the mean energy of the middle 80% of its filled states, over all its element's atoms, and its marks are the means around their 10% and 90% points. Its count includes its share of the bonds, so a formally empty shell has one too.", "Energies are from the Fermi level, and states are counted down to −12 eV, or −17 for Ta 5d. A shell may have gaps between its marks, so its centre is a mean and needn't be a level. Weight in a distant band can pull a mark far out, and the centre too.", "Densities of states are of both spins, and are converged to about 5%, except beside narrow peaks and in dips. Those at the Fermi level are averaged over about 0.1 eV, so beside a steep edge they take in its tail.", "The rest of the states lies in shells that aren't named, such as most elements' outer s, or in no orbital, as between the atoms. Most metals' empty p shells aren't projected on, so their neighbours' counts and shares take in part of that weight.", "These states are calculated without spin–orbit coupling, which would split Au 5d and Ta 5d."], "values": {"filled_shells": {"Ta 5d": {"electrons_per_atom": 4.0, "centre_eV": -2.2, "lower_mark_eV": -5.1, "upper_mark_eV": -0.5}, "Pd 4d": {"electrons_per_atom": 9.2, "centre_eV": -3.56, "lower_mark_eV": -5.6, "upper_mark_eV": -1.8}, "Au 5d": {"electrons_per_atom": 9.5, "centre_eV": -5.35, "lower_mark_eV": -6.4, "upper_mark_eV": -3.0}}, "states_at_the_fermi_level_per_eV_per_atom": 0.54, "mean_states_per_eV_per_atom_in_ranges_from_the_fermi_level": {"−1.5 to 0 eV": 0.85, "−0.3 to 0 eV": 0.64, "0 to 0.3 eV": 0.62, "0 to 1.5 eV": 0.49}, "shares_at_the_fermi_level_percent": {"Ta 5d": 68, "Pd 4d": 7, "Au 5d": 3, "the rest": 22}, "states_at_the_fermi_level_per_eV_per_atom_of_its_element": {"Ta 5d": 0.61, "Pd 4d": 0.19, "Au 5d": 0.093}}, "structure": {"cell": {"a": 3.338, "c": 15.355}, "sites": [["Ta", "2a", 0, 0, 0], ["Ta", "2a", 0, 0, 0.2081], ["Ta", "2a", 0, 0, 0.6021], ["Pd", "2a", 0, 0, 0.7993], ["Au", "2a", 0, 0, 0.4008]], "relaxed_in": "r²SCAN", "starting_structure": "a guess, made by putting other elements into another crystal's structure, and relaxing or resizing it with learned potentials"}, "ground_state": {"method": "r²SCAN", "program": "our DFT code", "energy_above_hull_meV_per_atom": 0, "magnetic_order": "none"}, "notes_on_the_results": {"notes": ["Within 1.5 eV of the Fermi level the density of states, per eV and atom and averaged over about 0.1 eV, is highest (1.05) at −0.70 eV. It stays above half of that from −2.12 to +0.68 eV, which reaches beyond those 1.5 eV. Within 1.5 eV of the Fermi level it is lowest (0.21) at +0.90 eV."]}, "run_times": {"this_property": ["Our DFT code, r²SCAN single point with density of states (5 atoms, 11×11×11 k-mesh, 20×20×20 k-mesh for the density of states): 27 s on 16 vCPUs (AMD EPYC)."]}}